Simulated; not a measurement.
{"material": "P4₂/mnm CoGa₃(001) on P4/nmm AcOCl(001)", "family": "metals on semiconductors and insulators", "design": {"substrate": "AcOCl", "film": "CoGa3", "fit": 1}, "method": "One abrupt interface between two stoichiometric slabs in vacuum, at 0 K, with the film strained to the substrate. Indices are on the axes of each space group's standard setting. Each crystal was relaxed beforehand in r²SCAN+rVV10 in VASP. The learned potential PET-MAD ranked its faces and endings, and with D3 chose the arrangement, and but for magnetic metals and some other magnets set the film's thinning and inner displacements and each slab's far face, which DFT holds as they are. r²SCAN+rVV10 in our DFT code (PAW, 480 eV, dipole correction) relaxed up to 6 Å on each side of the interface, and the same atoms of each slab alone, for up to three pairs of endings. The values are those of the pair with the highest work of separation less the cost of its two cuts, which is the potential's less what the bare slabs gain in DFT. Band edges are those of the unstrained bulk crystals in HSE06, plus any spin–orbit shift from r²SCAN in VASP, lined up by the atoms' potentials in each slab's middle, and followed to the interface along any field there.", "check_against_measurements": {"summary": "The barriers were compared with published measurements on 249 pairs, whatever face was measured and with a pair's two barriers related by its measured gap, and were 0.45 eV off for electrons and 0.53 for holes (root mean square), with the largest misses on wide gaps. Their differences between two substrates under one metal beat predicting none, though for electrons only narrowly without the gaps of over 5 eV, but those between two metals on one substrate didn't: they were 0.44 eV off against 0.38, though 70% of those measured at 0.2 eV or more had the right sign. The works were compared with those of 62 pairs, mostly from liquid drops on ceramics or glass and then raised by 28% (the median by which the solid metals' calculated surface energies exceed their liquids' measured surface tensions), and were 0.76 J/m² too high on average, most of all on nitrides, SiC and diamond, and their differences were worse than predicting none (1.04 against 0.54 J/m²). The dipole is unchecked. Where two metals' barriers were calculated to differ by 0.65 eV or more, the measured difference was typically a third of that, so a ranking of metals is the calculation's, and may not hold in real contacts. The 25 electron barriers that were calculated at 0.6 eV or less, with 1.5 eV or more for holes, were 0.5 eV too low on average. About a fifth of the library was added after this comparison: most of its magnets, ordered alloys and semimetals, every crystal of over 24 atoms, and those with Pr, Nd or a noble gas. Eleven electron barriers with those metals, seven of them Cr's, were then 0.77 eV off, or 0.43 without Cr on BN, which was 2.2 eV too low. Three more were stopped unfinished.", "properties": {"electron barrier": {"bar": "missed, with an error in a change of substrate of 0.63 eV, against a bar of 0.40 and 1.31 for predicting no change", "least_change_taken_as_resolved": "0.65 eV"}, "hole barrier": {"bar": "missed, with an error in a change of substrate of 0.80 eV, against a bar of 0.40 and 1.71 for predicting no change", "least_change_taken_as_resolved": "0.8 eV"}}, "failed": {"a barrier's change between two metals on one substrate": "an error of 0.44 eV, against a bar of 0.40 and 0.38 for predicting no change", "work of separation": "an error in a change of 1.04 J/m², against a bar of 0.45 and 0.54 for predicting no change"}}, "known_limit": "Against measurements of liquid metals on crystals with a gap, this method's works of separation did worse than predicting no change. They are those of ideal, clean faces, and can be many times the measured ones, above all on diamond, SiC and nitrides.", "warnings": ["Nothing tests how far the two crystals would react in time, or whether this interface could be grown. Other faces, endings or oxygen contents can give very different values."], "substrate": {"formula": "AcOCl", "space_group": "P4/nmm", "lattice_lengths_A": [4.239, 4.239, 7.088], "face": "(001)", "cells_in_the_ending": 1, "outer_planes_before_relaxing": "Cl, Ac at 1.3 Å, O₂ at 2.6 Å", "on_the_relaxed_bare_face": "each element's outermost atom lies at a depth of 0.0 Å for Cl, 1.4 Å for Ac and 2.7 Å for O", "hse06_gap_eV": 5.69, "r2scan_rvv10_gap_without_spin_orbit_coupling_eV": 4.69, "spin_orbit_coupling_included": true, "bare_ionisation_energy_eV": 7.68, "bare_electron_affinity_eV": 1.99}, "film": {"formula": "CoGa3", "space_group": "P4_2/mnm", "lattice_lengths_A": [6.161, 6.161, 6.355], "face": "(001)", "cells_in_the_ending": 1, "outer_planes_before_relaxing": "Ga₄, Co₂Ga₂ at 1.6 Å", "on_the_relaxed_bare_face": "each element's outermost atom lies at a depth of 0.0 Å for Ga and 1.7 Å for Co", "note": "The lattice lengths are the unstrained crystal's, and the bare levels the strained film's.", "bare_work_function_eV": 4.43}, "fit": "1 cell of CoGa₃(001) on 2 of AcOCl(001), with [010] along [110], in 35.9 Å² and 68 atoms; the film is strained by −2.7% and −2.7% in the plane and +3.3% along its normal", "values": {"electron_barrier_eV": 1.98, "hole_barrier_eV": 3.72, "work_of_separation_J_per_m2": 0.64, "shortest_distance_across_A": 2.58, "interface_dipole_eV": 0.46}, "standard_errors": {"work_of_separation_J_per_m2": 0.09, "electron_barrier_eV": 0.03, "hole_barrier_eV": 0.03, "interface_dipole_eV": 0.19, "shortest_distance_across_A": 0.1}, "definitions": {"electron_barrier_eV": "The substrate's conduction edge less the Fermi level.", "hole_barrier_eV": "The Fermi level less the substrate's valence edge.", "work_of_separation_J_per_m2": "The energy to part the interface into two relaxed slabs, with the film still strained.", "shortest_distance_across_A": "The shortest distance between an atom of the substrate and one of the film.", "interface_dipole_eV": "How far joining raises the film's levels against the substrate's, from where a common vacuum level puts them.", "standard_errors": "Rough allowances for tied endings, a field in a slab, charge in r²SCAN's bands or a semimetal's gap on the k-mesh. They aren't statistical, and leave out the method's own error."}, "search": ["the learned potential PET-MAD, with D3's dispersion, relaxed 30 placings of 3 pairs of endings, and has a work of separation of 0.82 J/m² for this one", "AcOCl ends, before relaxing and in one cell of its face, in Cl, Ac at 1.3 Å, O₂ at 2.6 Å", "CoGa₃ ends, before relaxing and in one cell of its face, in Ga₄, Co₂Ga₂ at 1.6 Å"], "other_endings": ["in the same DFT with CoGa₃ ending in Co₂Ga₂, Ga₄ at 1.6 Å, which ranks 0.23 J/m² behind: electron barrier 1.93 eV, hole barrier 3.77 eV, dipole +0.83 eV and work of separation 0.47 J/m², with a bare work function of 4.75 eV for CoGa₃ and Co–Cl nearest across (its joined cell's furthest atom, of Cl, moved 0.18 Å)", "in the same DFT with CoGa₃ ending in Ga₂, Co₂Ga₂ at 1.6 Å (the cut goes through a plane of Ga₄, and leaves it partly filled, with Ga₂), which ranks 0.31 J/m² behind: electron barrier 2.68 eV, hole barrier 3.01 eV, dipole −0.51 eV and work of separation 0.26 J/m², with a bare work function of 4.16 eV for CoGa₃ and Ga–Cl nearest across (its joined cell's furthest atom, of Ga, moved 1.33 Å; less sure, for a rearranged joined cell)", "another pair of endings ties with the first, in this ranking or in the potential's alone, so its values could have come first"], "bonding": "shortest distance across 2.58 Å (Ga–Cl, the film's atom first); contacts within 1.17 times their covalent radii and 0.7 Å of both atoms' shortest: Ga–Cl 5.6 per nm² at 2.58–2.59 Å, Ga–Ac 5.6 per nm² at 3.60 Å", "structure": {"cell_A": [[4.239, 4.239, 0.0], [-4.239, 4.239, 0.0], [0.0, 0.0, 48.0]], "symbols": "Cl Ac O O Ac Cl Cl Ac O O Ac Cl Cl Ac O O Ac Cl Cl Ac O O Ac Cl Cl Ac O O Ac Cl Cl Ac O O Ac Cl Co Co Ga Ga Ga Ga Ga Ga Co Co Ga Ga Ga Ga Ga Ga Co Co Ga Ga Ga Ga Ga Ga Co Co Ga Ga Ga Ga Ga Ga", "substrate_atoms": 36, "positions_from_the_learned_potential_A": [[-2.13, 4.25, 7.33], [0.0, 2.12, 8.69], [-4.23, 4.24, 9.95], [2.12, 2.12, 9.95], [-2.12, 4.24, 11.21], [0.0, 2.12, 12.51], [-2.12, 4.24, 14.38], [0.0, 2.12, 15.72], [0.0, 0.0, 16.99], [2.12, 2.12, 16.99], [-2.12, 4.24, 18.26], [0.0, 2.12, 19.6], [-2.12, 4.24, 21.47], [0.0, 2.11, 22.85], [-4.23, 4.24, 24.03], [-2.11, 6.36, 24.07], [-2.1, 4.24, 25.38], [0.01, 1.96, 26.5], [2.11, 4.25, 7.33], [0.0, 6.36, 8.69], [0.01, 4.24, 9.95], [-2.12, 2.12, 9.95], [2.12, 4.24, 11.21], [0.0, 6.36, 12.51], [2.12, 4.24, 14.38], [0.0, 6.36, 15.72], [0.0, 4.24, 16.99], [2.12, 6.36, 16.99], [2.12, 4.24, 18.26], [0.0, 6.36, 19.6], [2.12, 4.24, 21.47], [0.0, 6.37, 22.85], [0.01, 4.24, 24.1], [-2.11, 2.12, 24.07], [2.11, 4.24, 25.38], [-0.01, 6.51, 26.51], [2.97, 4.24, 40.23], [-3.07, 4.24, 40.23], [2.07, 2.12, 40.67], [2.07, 6.36, 40.67], [-0.05, 7.06, 38.82], [-0.05, 1.43, 38.83], [1.27, 4.24, 38.7], [-1.37, 4.24, 38.71], [-0.05, 2.94, 37.05], [-0.05, 5.54, 37.05], [2.07, 2.12, 37.12], [2.07, 6.35, 37.12], [-1.36, 4.25, 35.48], [1.25, 4.24, 35.47], [-0.05, 1.3, 35.39], [-0.05, 7.17, 35.38], [2.88, 4.24, 33.8], [-2.97, 4.24, 33.8], [2.06, 2.12, 33.79], [2.07, 6.36, 33.78], [-0.06, 7.15, 32.23], [-0.03, 1.32, 32.22], [1.31, 4.22, 32.04], [-1.43, 4.25, 32.02], [-0.04, 2.95, 30.55], [-0.06, 5.53, 30.55], [2.07, 2.13, 30.28], [2.08, 6.34, 30.39], [-1.39, 4.21, 28.82], [1.26, 4.26, 28.79], [-0.11, 1.19, 29.05], [0.03, 7.3, 29.06]], "relaxed_positions_A": [[-2.13, 4.25, 7.33], [0.0, 2.12, 8.69], [-4.23, 4.24, 9.95], [2.12, 2.12, 9.95], [-2.12, 4.24, 11.21], [0.0, 2.12, 12.51], [-2.12, 4.24, 14.38], [0.0, 2.12, 15.72], [0.0, 0.0, 16.99], [2.12, 2.12, 16.99], [-2.12, 4.24, 18.26], [0.0, 2.12, 19.6], [-2.12, 4.24, 21.47], [-0.0, 2.11, 22.8], [-4.24, 4.24, 24.04], [-2.12, 6.36, 24.08], [-2.11, 4.24, 25.34], [-0.01, 1.91, 26.65], [2.11, 4.25, 7.33], [0.0, 6.36, 8.69], [0.01, 4.24, 9.95], [-2.12, 2.12, 9.95], [2.12, 4.24, 11.21], [0.0, 6.36, 12.51], [2.12, 4.24, 14.38], [0.0, 6.36, 15.72], [0.0, 4.24, 16.99], [2.12, 6.36, 16.99], [2.12, 4.24, 18.26], [0.0, 6.36, 19.6], [2.12, 4.24, 21.47], [-0.0, 6.37, 22.8], [-0.0, 4.24, 24.09], [-2.12, 2.12, 24.07], [2.1, 4.24, 25.34], [-0.01, 6.57, 26.65], [3.0, 4.24, 40.35], [-3.05, 4.24, 40.35], [2.1, 2.12, 40.79], [2.09, 6.36, 40.79], [-0.02, 7.06, 38.95], [-0.03, 1.43, 38.95], [1.29, 4.24, 38.82], [-1.35, 4.24, 38.83], [-0.03, 2.94, 37.17], [-0.03, 5.54, 37.17], [2.09, 2.12, 37.24], [2.09, 6.35, 37.24], [-1.33, 4.25, 35.6], [1.27, 4.24, 35.59], [-0.03, 1.3, 35.51], [-0.03, 7.17, 35.5], [2.89, 4.24, 33.92], [-2.94, 4.24, 33.92], [2.09, 2.12, 33.89], [2.1, 6.36, 33.88], [-0.04, 7.13, 32.37], [-0.02, 1.34, 32.37], [1.38, 4.23, 32.11], [-1.44, 4.25, 32.1], [-0.02, 2.94, 30.66], [-0.03, 5.53, 30.66], [2.1, 2.12, 30.38], [2.1, 6.35, 30.48], [-1.33, 4.21, 28.85], [1.28, 4.26, 28.84], [-0.09, 1.19, 29.13], [0.05, 7.29, 29.13]], "largest_force_eV_per_A": 0.025}, "run_times": ["structure search with the learned potential PET-MAD and D3 (68 atoms): 135 s on 16 vCPUs (AMD EPYC).", "r²SCAN+rVV10 potentials and edges of a bulk crystal in our DFT code (6 atoms): 10 s on 16 vCPUs (AMD EPYC).", "HSE06 band edges of a bulk crystal in our DFT code (6 atoms): 66 s on 16 vCPUs (AMD EPYC).", "r²SCAN+rVV10 relaxation of a slab in our DFT code, 4 runs (36 to 68 atoms): 71 to 1,991 s each on 16 vCPUs (AMD EPYC).", "r²SCAN+rVV10 single point of a slab in our DFT code, 4 runs (36 to 68 atoms): 83 to 875 s each on 16 vCPUs (AMD EPYC, Intel Xeon).", "r²SCAN+rVV10 relaxation of a slab in our DFT code, 3 runs (32 atoms): 46 to 78 s each on 16 vCPUs (AMD EPYC).", "r²SCAN+rVV10 single point of a slab in our DFT code, 3 runs (32 atoms): 42 to 51 s each on 16 vCPUs (AMD EPYC)."]}